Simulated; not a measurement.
{"material": "P6₃/mmc VP(10-10) on Fm-3m Li₃Sb(110)", "family": "metals on semiconductors and insulators", "design": {"substrate": "Li3Sb", "film": "VP", "fit": 1}, "method": "One abrupt interface between two stoichiometric slabs in vacuum, at 0 K, with the film strained to the substrate. Indices are on the axes of each space group's standard setting. Each crystal was relaxed beforehand in r²SCAN+rVV10 in VASP. The learned potential PET-MAD ranked its faces and endings, and with D3 chose the arrangement, and but for magnetic metals and some other magnets set the film's thinning and inner displacements and each slab's far face, which DFT holds as they are. r²SCAN+rVV10 in our DFT code (PAW, 480 eV, dipole correction) relaxed up to 6 Å on each side of the interface, and the same atoms of each slab alone, for up to three pairs of endings. The values are those of the pair with the highest work of separation less the cost of its two cuts, which is the potential's less what the bare slabs gain in DFT. Band edges are those of the unstrained bulk crystals in HSE06, plus any spin–orbit shift from r²SCAN in VASP, lined up by the atoms' potentials in each slab's middle, and followed to the interface along any field there.", "check_against_measurements": {"summary": "The barriers were compared with published measurements on 249 pairs, whatever face was measured and with a pair's two barriers related by its measured gap, and were 0.45 eV off for electrons and 0.53 for holes (root mean square), with the largest misses on wide gaps. Their differences between two substrates under one metal beat predicting none, though for electrons only narrowly without the gaps of over 5 eV, but those between two metals on one substrate didn't: they were 0.44 eV off against 0.38, though 70% of those measured at 0.2 eV or more had the right sign. The works were compared with those of 62 pairs, mostly from liquid drops on ceramics or glass and then raised by 28% (the median by which the solid metals' calculated surface energies exceed their liquids' measured surface tensions), and were 0.76 J/m² too high on average, most of all on nitrides, SiC and diamond, and their differences were worse than predicting none (1.04 against 0.54 J/m²). The dipole is unchecked. Where two metals' barriers were calculated to differ by 0.65 eV or more, the measured difference was typically a third of that, so a ranking of metals is the calculation's, and may not hold in real contacts. The 25 electron barriers that were calculated at 0.6 eV or less, with 1.5 eV or more for holes, were 0.5 eV too low on average. About a fifth of the library was added after this comparison: most of its magnets, ordered alloys and semimetals, every crystal of over 24 atoms, and those with Pr, Nd or a noble gas. Eleven electron barriers with those metals, seven of them Cr's, were then 0.77 eV off, or 0.43 without Cr on BN, which was 2.2 eV too low. Three more were stopped unfinished.", "properties": {"electron barrier": {"bar": "missed, with an error in a change of substrate of 0.63 eV, against a bar of 0.40 and 1.31 for predicting no change", "least_change_taken_as_resolved": "0.65 eV"}, "hole barrier": {"bar": "missed, with an error in a change of substrate of 0.80 eV, against a bar of 0.40 and 1.71 for predicting no change", "least_change_taken_as_resolved": "0.8 eV"}}, "failed": {"a barrier's change between two metals on one substrate": "an error of 0.44 eV, against a bar of 0.40 and 0.38 for predicting no change", "work of separation": "an error in a change of 1.04 J/m², against a bar of 0.45 and 0.54 for predicting no change"}}, "known_limit": "Against measurements of liquid metals on crystals with a gap, this method's works of separation did worse than predicting no change. They are those of ideal, clean faces, and can be many times the measured ones, above all on diamond, SiC and nitrides. Our DFT code often warns that a k-mesh, which is shifted off Γ, lacks the crystal's symmetry. For 107 bulk crystals with that warning, the HSE06 gaps were within 0.1 eV of VASP's. Its effect on the slabs is untested.", "warnings": ["Nothing tests how far the two crystals would react in time, or whether this interface could be grown. Other faces, endings or oxygen contents can give very different values."], "substrate": {"formula": "Li3Sb", "space_group": "Fm-3m", "lattice_lengths_A": [6.526, 6.526, 6.526], "face": "(110)", "cells_in_the_ending": 1, "outer_planes_before_relaxing": "Li₃Sb, Li₃Sb at 2.3 Å", "on_the_relaxed_bare_face": "each element's outermost atom lies at a depth of 0.0 Å for Li and 0.1 Å for Sb", "hse06_gap_eV": 1.03, "r2scan_rvv10_gap_without_spin_orbit_coupling_eV": 1.08, "spin_orbit_coupling_included": true, "bare_ionisation_energy_eV": 4.39, "bare_electron_affinity_eV": 3.36}, "film": {"formula": "VP", "space_group": "P6_3/mmc", "lattice_lengths_A": [3.137, 3.137, 6.195], "face": "(10-10)", "cells_in_the_ending": 1, "outer_planes_before_relaxing": "P, V₂ at 0.9 Å, P at 1.8 Å, P at 2.7 Å", "on_the_relaxed_bare_face": "each element's outermost atom lies at a depth of 0.0 Å for P and 1.0 Å for V", "note": "The lattice lengths are the unstrained crystal's, and the bare levels the strained film's.", "bare_work_function_eV": 4.9}, "fit": "6 cells of VP(10-10) on 4 of Li₃Sb(110), with [1-210] along [001], in 120.4 Å² and 280 atoms; the film is strained by +4.0% and −0.7% in the plane and −0.5% along its normal", "values": {"electron_barrier_eV": 0.19, "hole_barrier_eV": 0.84, "work_of_separation_J_per_m2": 1.06, "shortest_distance_across_A": 2.39, "interface_dipole_eV": 1.35}, "standard_errors": {}, "definitions": {"electron_barrier_eV": "The substrate's conduction edge less the Fermi level.", "hole_barrier_eV": "The Fermi level less the substrate's valence edge.", "work_of_separation_J_per_m2": "The energy to part the interface into two relaxed slabs, with the film still strained.", "shortest_distance_across_A": "The shortest distance between an atom of the substrate and one of the film.", "interface_dipole_eV": "How far joining raises the film's levels against the substrate's, from where a common vacuum level puts them."}, "search": ["the learned potential PET-MAD, with D3's dispersion, relaxed 32 placings, and has a work of separation of 1.36 J/m² for this one", "Li₃Sb ends, before relaxing and in one cell of its face, in Li₃Sb, Li₃Sb at 2.3 Å", "VP ends, before relaxing and in one cell of its face, in P, V₂ at 0.9 Å, P at 1.8 Å, P at 2.7 Å"], "other_endings": [], "bonding": "shortest distance across 2.39 Å (P–Li, the film's atom first); contacts within 1.17 times their covalent radii and 0.7 Å of both atoms' shortest: P–Li 13.3 per nm² at 2.39–2.74 Å, P–Sb 1.7 per nm² at 2.56 Å, V–Li 10.0 per nm² at 2.84–3.02 Å, V–Sb 3.3 per nm² at 3.15–3.16 Å", "structure": {"cell_A": [[0.0, 6.526, 0.0], [-18.457, 0.0, 0.0], [0.0, 0.0, 50.4]], "symbols": "Li Li Li Sb Li Li Li Sb Li Li Li Sb Li Li Li Sb Li Li Li Sb Li Li Li Sb Li Li Li Sb Li Li Li Sb Li Li Li Sb Li Li Li Sb Li Li Li Sb Li Li Li Sb Li Li Li Sb Li Li Li Sb Li Li Li Sb Li Li Li Sb Li Li Li Sb Li Li Li Sb Li Li Li Sb Li Li Li Sb Li Li Li Sb Li Li Li Sb Li Li Li Sb Li Li Li Sb Li Li Li Sb Li Li Li Sb Li Li Li Sb Li Li Li Sb Li Li Li Sb Li Li Li Sb Li Li Li Sb Li Li Li Sb Li Li Li Sb Li Li Li Sb Li Li Li Sb Li Li Li Sb Li Li Li Sb Li Li Li Sb Li Li Li Sb Li Li Li Sb P V V P P V V P P V V P P V V P P V V P P V V P P V V P P V V P P V V P P V V P P V V P P V V P P V V P P V V P P V V P P V V P P V V P P V V P P V V P P V V P P V V P P V V P P V V P P V V P P V V P P V V P P V V P P V V P P V V P P V V P", "substrate_atoms": 160, "positions_from_the_learned_potential_A": [[-11.53, 3.26, 8.02], [-13.84, 5.12, 7.7], [-13.84, 1.41, 7.69], [-11.53, 0.0, 7.75], [-13.85, 6.53, 10.04], [-11.53, 1.57, 10.05], [-11.54, 4.96, 10.05], [-13.84, 3.26, 9.93], [-11.54, 3.26, 12.32], [-13.84, 4.89, 12.32], [-13.84, 1.63, 12.32], [-11.54, 0.0, 12.32], [-13.84, 0.0, 14.63], [-11.54, 1.63, 14.63], [-11.54, 4.89, 14.63], [-13.84, 3.26, 14.63], [-11.54, 3.26, 16.93], [-13.84, 4.89, 16.93], [-13.84, 1.63, 16.93], [-11.54, 0.0, 16.93], [-13.84, 0.0, 19.24], [-11.54, 1.63, 19.24], [-11.54, 4.89, 19.24], [-13.84, 3.26, 19.24], [-11.54, 3.26, 21.55], [-13.84, 4.89, 21.55], [-13.84, 1.63, 21.55], [-11.54, 0.0, 21.55], [-13.84, 0.0, 23.86], [-11.54, 1.63, 23.86], [-11.54, 4.89, 23.86], [-13.84, 3.26, 23.86], [-11.56, 3.24, 26.01], [-13.87, 4.9, 26.01], [-13.87, 1.63, 26.03], [-11.55, 0.01, 26.17], [-13.74, 6.48, 28.05], [-11.58, 1.49, 28.58], [-11.54, 5.03, 28.56], [-13.53, 3.28, 28.27], [-6.91, 3.26, 8.02], [-9.22, 5.12, 7.7], [-9.22, 1.41, 7.69], [-6.92, 0.0, 7.75], [-9.23, 6.53, 10.04], [-6.92, 1.57, 10.05], [-6.92, 4.96, 10.05], [-9.23, 3.26, 9.93], [-6.92, 3.26, 12.32], [-9.23, 4.89, 12.32], [-9.23, 1.63, 12.32], [-6.92, 0.0, 12.32], [-9.23, 0.0, 14.63], [-6.92, 1.63, 14.63], [-6.92, 4.89, 14.63], [-9.23, 3.26, 14.63], [-6.92, 3.26, 16.93], [-9.23, 4.89, 16.93], [-9.23, 1.63, 16.93], [-6.92, 0.0, 16.93], [-9.23, 0.0, 19.24], [-6.92, 1.63, 19.24], [-6.92, 4.89, 19.24], [-9.23, 3.26, 19.24], [-6.92, 3.26, 21.55], [-9.23, 4.89, 21.55], [-9.23, 1.63, 21.55], [-6.92, 0.0, 21.55], [-9.23, 0.0, 23.86], [-6.92, 1.63, 23.86], [-6.92, 4.89, 23.86], [-9.23, 3.26, 23.86], [-6.89, 3.26, 26.09], [-9.24, 4.89, 26.04], [-9.23, 1.63, 26.01], [-6.96, 6.52, 26.21], [-9.38, 0.05, 28.04], [-7.23, 1.67, 28.5], [-7.26, 4.86, 28.49], [-9.6, 3.24, 28.28], [-2.3, 3.26, 8.02], [-4.61, 5.12, 7.7], [-4.61, 1.41, 7.69], [-2.3, 0.0, 7.75], [-4.62, 6.53, 10.04], [-2.31, 1.57, 10.05], [-2.31, 4.96, 10.05], [-4.61, 3.26, 9.93], [-2.31, 3.26, 12.32], [-4.61, 4.89, 12.32], [-4.61, 1.63, 12.32], [-2.31, 0.0, 12.32], [-4.61, 0.0, 14.63], [-2.31, 1.63, 14.63], [-2.31, 4.89, 14.63], [-4.61, 3.26, 14.63], [-2.31, 3.26, 16.93], [-4.61, 4.89, 16.93], [-4.61, 1.63, 16.93], [-2.31, 0.0, 16.93], [-4.61, 0.0, 19.24], [-2.31, 1.63, 19.24], [-2.31, 4.89, 19.24], [-4.61, 3.26, 19.24], [-2.31, 3.26, 21.55], [-4.61, 4.89, 21.55], [-4.61, 1.63, 21.55], [-2.31, 0.0, 21.55], [-4.61, 0.0, 23.86], [-2.31, 1.63, 23.86], [-2.31, 4.89, 23.86], [-4.61, 3.26, 23.86], [-2.32, 3.26, 25.99], [-4.61, 4.94, 26.23], [-4.61, 1.59, 26.23], [-2.33, 0.0, 26.06], [-4.77, 6.52, 28.96], [-2.31, 1.64, 28.34], [-2.31, 4.89, 28.34], [-4.76, 3.26, 28.62], [-16.14, 3.26, 8.02], [-18.45, 5.12, 7.7], [-18.45, 1.41, 7.69], [-16.14, 0.0, 7.75], [-0.0, 6.53, 10.04], [-16.15, 1.57, 10.05], [-16.15, 4.96, 10.05], [-18.46, 3.26, 9.93], [-16.15, 3.26, 12.32], [0.0, 4.89, 12.32], [0.0, 1.63, 12.32], [-16.15, 0.0, 12.32], [0.0, 0.0, 14.63], [-16.15, 1.63, 14.63], [-16.15, 4.89, 14.63], [0.0, 3.26, 14.63], [-16.15, 3.26, 16.93], [0.0, 4.89, 16.93], [0.0, 1.63, 16.93], [-16.15, 0.0, 16.93], [0.0, 0.0, 19.24], [-16.15, 1.63, 19.24], [-16.15, 4.89, 19.24], [0.0, 3.26, 19.24], [-16.15, 3.26, 21.55], [0.0, 4.89, 21.55], [0.0, 1.63, 21.55], [-16.15, 0.0, 21.55], [0.0, 0.0, 23.86], [-16.15, 1.63, 23.86], [-16.15, 4.89, 23.86], [0.0, 3.26, 23.86], [-16.23, 3.26, 26.08], [-0.03, 4.95, 26.25], [-0.02, 1.58, 26.25], [-16.14, 0.0, 26.2], [-18.23, 6.52, 29.09], [-15.86, 1.67, 28.47], [-15.87, 4.86, 28.47], [-18.33, 3.26, 28.64], [-11.58, 3.26, 42.71], [-13.01, 1.63, 41.68], [-10.15, 1.63, 41.68], [-8.5, 3.26, 41.03], [-11.58, 1.63, 39.9], [-13.14, 3.26, 39.1], [-10.02, 3.26, 39.1], [-8.5, 4.89, 38.22], [-11.58, 3.26, 37.29], [-13.12, 1.63, 36.41], [-10.04, 1.63, 36.42], [-8.5, 3.26, 35.54], [-11.58, 1.63, 34.59], [-13.09, 3.26, 33.71], [-10.07, 3.26, 33.71], [-8.54, 4.9, 32.92], [-11.58, 3.26, 31.77], [-13.24, 1.67, 31.06], [-9.92, 1.67, 31.05], [-8.24, 3.26, 30.38], [-5.43, 3.26, 42.71], [-6.86, 1.63, 41.68], [-3.99, 1.63, 41.68], [-2.35, 3.26, 41.03], [-5.43, 1.63, 39.9], [-6.99, 3.26, 39.1], [-3.86, 3.26, 39.1], [-2.35, 4.89, 38.22], [-5.43, 3.26, 37.29], [-6.97, 1.63, 36.41], [-3.89, 1.63, 36.42], [-2.35, 3.26, 35.54], [-5.42, 1.63, 34.61], [-6.95, 3.26, 33.76], [-3.89, 3.26, 33.76], [-2.35, 4.88, 32.87], [-5.41, 3.26, 31.94], [-6.95, 1.56, 31.3], [-3.84, 1.7, 31.09], [-2.35, 3.26, 30.29], [-17.73, 3.26, 42.71], [-0.71, 1.63, 41.68], [-16.3, 1.63, 41.68], [-14.66, 3.26, 41.03], [-17.73, 1.63, 39.9], [-0.84, 3.26, 39.1], [-16.17, 3.26, 39.1], [-14.66, 4.89, 38.22], [-17.73, 3.26, 37.29], [-0.81, 1.63, 36.41], [-16.19, 1.63, 36.42], [-14.66, 3.26, 35.54], [-17.74, 1.63, 34.6], [-0.82, 3.26, 33.76], [-16.21, 3.26, 33.76], [-14.62, 4.9, 32.91], [-17.74, 3.26, 31.95], [-0.86, 1.71, 31.1], [-16.2, 1.57, 31.28], [-14.89, 3.26, 30.38], [-11.58, 6.52, 42.71], [-13.01, 4.89, 41.68], [-10.15, 4.89, 41.68], [-8.5, 6.52, 41.03], [-11.58, 4.89, 39.9], [-13.14, 6.52, 39.1], [-10.02, 6.53, 39.1], [-8.5, 1.63, 38.22], [-11.58, 0.0, 37.29], [-13.12, 4.9, 36.41], [-10.04, 4.9, 36.42], [-8.5, 0.0, 35.54], [-11.58, 4.89, 34.59], [-13.07, 0.0, 33.69], [-10.09, 6.52, 33.69], [-8.54, 1.62, 32.92], [-11.57, 0.0, 31.71], [-13.24, 4.86, 31.05], [-9.91, 4.85, 31.05], [-8.32, 6.52, 30.15], [-5.43, 6.52, 42.71], [-6.86, 4.89, 41.68], [-3.99, 4.89, 41.68], [-2.35, 6.52, 41.03], [-5.43, 4.89, 39.9], [-6.99, 6.52, 39.1], [-3.86, 6.53, 39.1], [-2.35, 1.63, 38.22], [-5.43, 0.0, 37.29], [-6.97, 4.9, 36.41], [-3.89, 4.9, 36.42], [-2.35, 0.0, 35.54], [-5.42, 4.9, 34.6], [-6.94, 6.53, 33.72], [-3.88, 0.0, 33.74], [-2.35, 1.64, 32.87], [-5.32, 0.0, 31.86], [-6.95, 4.96, 31.3], [-3.84, 4.82, 31.09], [-2.34, 6.52, 30.12], [-17.73, 6.52, 42.71], [-0.71, 4.89, 41.68], [-16.3, 4.89, 41.68], [-14.66, 6.52, 41.03], [-17.73, 4.89, 39.9], [-0.84, 6.52, 39.1], [-16.17, 6.53, 39.1], [-14.66, 1.63, 38.22], [-17.73, 0.0, 37.29], [-0.81, 4.9, 36.41], [-16.19, 4.9, 36.42], [-14.66, 0.0, 35.54], [-17.74, 4.9, 34.6], [-0.83, 6.53, 33.74], [-16.22, 6.53, 33.72], [-14.62, 1.62, 32.92], [-17.83, 0.0, 31.86], [-0.85, 4.82, 31.1], [-16.2, 4.95, 31.29], [-14.84, 0.0, 30.14]], "relaxed_positions_A": [[-11.53, 3.26, 8.02], [-13.84, 5.12, 7.7], [-13.84, 1.41, 7.69], [-11.53, 0.0, 7.75], [-13.85, 6.53, 10.04], [-11.53, 1.57, 10.05], [-11.54, 4.96, 10.05], [-13.84, 3.26, 9.93], [-11.54, 3.26, 12.32], [-13.84, 4.89, 12.32], [-13.84, 1.63, 12.32], [-11.54, 0.0, 12.32], [-13.84, 0.0, 14.63], [-11.54, 1.63, 14.63], [-11.54, 4.89, 14.63], [-13.84, 3.26, 14.63], [-11.54, 3.26, 16.93], [-13.84, 4.89, 16.93], [-13.84, 1.63, 16.93], [-11.54, 0.0, 16.93], [-13.84, 0.0, 19.24], [-11.54, 1.63, 19.24], [-11.54, 4.89, 19.24], [-13.84, 3.26, 19.24], [-11.54, 3.26, 21.55], [-13.84, 4.89, 21.55], [-13.84, 1.63, 21.55], [-11.54, 0.0, 21.55], [-13.84, 0.0, 23.86], [-11.54, 1.63, 23.86], [-11.54, 4.89, 23.86], [-13.84, 3.26, 23.86], [-11.55, 3.26, 26.11], [-13.87, 4.9, 26.01], [-13.87, 1.63, 26.03], [-11.55, 0.0, 26.18], [-13.76, 6.49, 28.05], [-11.57, 1.57, 28.63], [-11.54, 4.95, 28.62], [-13.6, 3.28, 28.24], [-6.91, 3.26, 8.02], [-9.22, 5.12, 7.7], [-9.22, 1.41, 7.69], [-6.92, 0.0, 7.75], [-9.23, 6.53, 10.04], [-6.92, 1.57, 10.05], [-6.92, 4.96, 10.05], [-9.23, 3.26, 9.93], [-6.92, 3.26, 12.32], [-9.23, 4.89, 12.32], [-9.23, 1.63, 12.32], [-6.92, 0.0, 12.32], [-9.23, 0.0, 14.63], [-6.92, 1.63, 14.63], [-6.92, 4.89, 14.63], [-9.23, 3.26, 14.63], [-6.92, 3.26, 16.93], [-9.23, 4.89, 16.93], [-9.23, 1.63, 16.93], [-6.92, 0.0, 16.93], [-9.23, 0.0, 19.24], [-6.92, 1.63, 19.24], [-6.92, 4.89, 19.24], [-9.23, 3.26, 19.24], [-6.92, 3.26, 21.55], [-9.23, 4.89, 21.55], [-9.23, 1.63, 21.55], [-6.92, 0.0, 21.55], [-9.23, 0.0, 23.86], [-6.92, 1.63, 23.86], [-6.92, 4.89, 23.86], [-9.23, 3.26, 23.86], [-6.89, 3.27, 26.14], [-9.23, 4.9, 26.03], [-9.22, 1.63, 26.01], [-6.96, 6.52, 26.17], [-9.35, 0.04, 28.04], [-7.21, 1.68, 28.5], [-7.23, 4.84, 28.5], [-9.51, 3.24, 28.23], [-2.3, 3.26, 8.02], [-4.61, 5.12, 7.7], [-4.61, 1.41, 7.69], [-2.3, 0.0, 7.75], [-4.62, 6.53, 10.04], [-2.31, 1.57, 10.05], [-2.31, 4.96, 10.05], [-4.61, 3.26, 9.93], [-2.31, 3.26, 12.32], [-4.61, 4.89, 12.32], [-4.61, 1.63, 12.32], [-2.31, 0.0, 12.32], [-4.61, 0.0, 14.63], [-2.31, 1.63, 14.63], [-2.31, 4.89, 14.63], [-4.61, 3.26, 14.63], [-2.31, 3.26, 16.93], [-4.61, 4.89, 16.93], [-4.61, 1.63, 16.93], [-2.31, 0.0, 16.93], [-4.61, 0.0, 19.24], [-2.31, 1.63, 19.24], [-2.31, 4.89, 19.24], [-4.61, 3.26, 19.24], [-2.31, 3.26, 21.55], [-4.61, 4.89, 21.55], [-4.61, 1.63, 21.55], [-2.31, 0.0, 21.55], [-4.61, 0.0, 23.86], [-2.31, 1.63, 23.86], [-2.31, 4.89, 23.86], [-4.61, 3.26, 23.86], [-2.32, 3.26, 26.1], [-4.61, 4.95, 26.25], [-4.61, 1.58, 26.25], [-2.32, 0.0, 26.09], [-4.76, 6.52, 29.09], [-2.32, 1.66, 28.43], [-2.32, 4.87, 28.43], [-4.78, 3.27, 28.6], [-16.14, 3.26, 8.02], [-18.45, 5.12, 7.7], [-18.45, 1.41, 7.69], [-16.14, 0.0, 7.75], [-0.0, 6.53, 10.04], [-16.15, 1.57, 10.05], [-16.15, 4.96, 10.05], [-18.46, 3.26, 9.93], [-16.15, 3.26, 12.32], [0.0, 4.89, 12.32], [0.0, 1.63, 12.32], [-16.15, 0.0, 12.32], [0.0, 0.0, 14.63], [-16.15, 1.63, 14.63], [-16.15, 4.89, 14.63], [0.0, 3.26, 14.63], [-16.15, 3.26, 16.93], [0.0, 4.89, 16.93], [0.0, 1.63, 16.93], [-16.15, 0.0, 16.93], [0.0, 0.0, 19.24], [-16.15, 1.63, 19.24], [-16.15, 4.89, 19.24], [0.0, 3.26, 19.24], [-16.15, 3.26, 21.55], [0.0, 4.89, 21.55], [0.0, 1.63, 21.55], [-16.15, 0.0, 21.55], [0.0, 0.0, 23.86], [-16.15, 1.63, 23.86], [-16.15, 4.89, 23.86], [0.0, 3.26, 23.86], [-16.21, 3.26, 26.14], [-0.02, 4.95, 26.25], [-0.02, 1.57, 26.25], [-16.13, 0.0, 26.16], [-18.33, 6.53, 29.14], [-15.88, 1.68, 28.49], [-15.9, 4.84, 28.5], [-18.33, 3.26, 28.61], [-11.57, 3.26, 42.8], [-13.0, 1.63, 41.76], [-10.14, 1.63, 41.77], [-8.49, 3.26, 41.12], [-11.57, 1.63, 39.99], [-13.13, 3.26, 39.19], [-10.01, 3.26, 39.19], [-8.49, 4.89, 38.31], [-11.57, 3.26, 37.38], [-13.11, 1.63, 36.5], [-10.03, 1.63, 36.5], [-8.49, 3.26, 35.62], [-11.57, 1.64, 34.68], [-13.09, 3.26, 33.78], [-10.06, 3.26, 33.78], [-8.51, 4.9, 32.98], [-11.57, 3.26, 31.86], [-13.19, 1.67, 31.16], [-9.95, 1.68, 31.16], [-8.28, 3.26, 30.47], [-5.42, 3.26, 42.8], [-6.85, 1.63, 41.76], [-3.99, 1.63, 41.77], [-2.34, 3.26, 41.12], [-5.42, 1.63, 39.99], [-6.98, 3.26, 39.19], [-3.86, 3.26, 39.19], [-2.34, 4.89, 38.31], [-5.42, 3.26, 37.38], [-6.96, 1.63, 36.5], [-3.88, 1.63, 36.5], [-2.34, 3.26, 35.62], [-5.41, 1.63, 34.7], [-6.95, 3.26, 33.84], [-3.88, 3.26, 33.83], [-2.34, 4.88, 32.97], [-5.42, 3.26, 32.02], [-6.92, 1.56, 31.34], [-3.86, 1.72, 31.19], [-2.34, 3.26, 30.45], [-17.72, 3.26, 42.8], [-0.7, 1.63, 41.76], [-16.29, 1.63, 41.77], [-14.65, 3.26, 41.12], [-17.72, 1.63, 39.99], [-0.83, 3.26, 39.19], [-16.16, 3.26, 39.19], [-14.65, 4.89, 38.31], [-17.72, 3.26, 37.38], [-0.8, 1.63, 36.5], [-16.19, 1.63, 36.5], [-14.65, 3.26, 35.62], [-17.73, 1.63, 34.7], [-0.81, 3.26, 33.83], [-16.19, 3.26, 33.84], [-14.63, 4.91, 32.97], [-17.72, 3.26, 32.02], [-0.83, 1.72, 31.19], [-16.22, 1.57, 31.33], [-14.85, 3.26, 30.47], [-11.57, 6.52, 42.8], [-13.0, 4.89, 41.76], [-10.14, 4.89, 41.77], [-8.49, 6.52, 41.12], [-11.57, 4.89, 39.99], [-13.13, 6.52, 39.19], [-10.01, 6.52, 39.19], [-8.49, 1.63, 38.31], [-11.57, -0.0, 37.38], [-13.11, 4.89, 36.5], [-10.03, 4.89, 36.5], [-8.49, -0.0, 35.62], [-11.57, 4.89, 34.68], [-13.08, 0.0, 33.77], [-10.07, 6.53, 33.77], [-8.51, 1.62, 32.97], [-11.57, 0.0, 31.84], [-13.19, 4.85, 31.15], [-9.94, 4.85, 31.16], [-8.33, 6.52, 30.2], [-5.42, 6.52, 42.8], [-6.85, 4.89, 41.76], [-3.99, 4.89, 41.77], [-2.34, 6.52, 41.12], [-5.42, 4.89, 39.99], [-6.98, 6.52, 39.19], [-3.86, 6.52, 39.19], [-2.34, 1.63, 38.31], [-5.42, -0.0, 37.38], [-6.96, 4.89, 36.5], [-3.88, 4.89, 36.5], [-2.34, -0.0, 35.62], [-5.41, 4.9, 34.7], [-6.93, 6.53, 33.81], [-3.87, -0.0, 33.81], [-2.34, 1.64, 32.97], [-5.33, -0.0, 31.96], [-6.92, 4.96, 31.33], [-3.86, 4.81, 31.19], [-2.34, 6.53, 30.2], [-17.72, 6.52, 42.8], [-0.7, 4.89, 41.76], [-16.29, 4.89, 41.77], [-14.65, 6.52, 41.12], [-17.72, 4.89, 39.99], [-0.83, 6.52, 39.19], [-16.16, 6.52, 39.19], [-14.65, 1.63, 38.31], [-17.72, -0.0, 37.38], [-0.8, 4.89, 36.5], [-16.19, 4.89, 36.5], [-14.65, -0.0, 35.62], [-17.73, 4.9, 34.7], [-0.81, 6.53, 33.81], [-16.21, 6.53, 33.81], [-14.63, 1.62, 32.97], [-17.81, 0.0, 31.96], [-0.83, 4.81, 31.19], [-16.22, 4.96, 31.33], [-14.82, 0.0, 30.2]], "largest_force_eV_per_A": 0.041}, "run_times": ["structure search with the learned potential PET-MAD and D3 (280 atoms): 339 s on 16 vCPUs (AMD EPYC).", "r²SCAN+rVV10 potentials and edges of a bulk crystal in our DFT code (4 atoms): 6 s on 16 vCPUs (AMD EPYC).", "HSE06 band edges of a bulk crystal in our DFT code (4 atoms): 6 s on 16 vCPUs (AMD EPYC).", "r²SCAN+rVV10 relaxation of a slab in our DFT code, 3 runs (120 to 280 atoms): 125 to 1,109 s each on 16 vCPUs (AMD EPYC).", "r²SCAN+rVV10 single point of a slab in our DFT code (280 atoms): 532 s on 60 vCPUs (Intel Xeon).", "r²SCAN+rVV10 single point of a slab in our DFT code, 2 runs (120 to 160 atoms): 100 to 224 s each on 16 vCPUs (AMD EPYC, Intel Xeon)."]}